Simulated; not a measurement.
{"formula": "SrAc2S4", "space_group": "I-42d", "property": "Bader charges", "method": {"name": "r²SCAN+rVV10, with Bader's analysis of the density", "program": "our DFT code", "known_error": "In our tests on over 100 crystals, our DFT code's and VASP's mean charges of an element differed by 0.01 e in the median, and by about 0.3 e at most, in perchlorates, where our DFT code's match a calculation with all the electrons."}, "notes": ["A Bader charge is not an oxidation state: in a salt it's usually smaller, and in an alloy it also counts how the atoms share the space.", "Our own script averages the atoms' charges, and gives any maximum of the density on a bond between two like atoms of a non-metal or metalloid to those atoms.", "The values leave out spin–orbit coupling.", "The remaining notes are on the crystal's structure and ground state.", "The gap in r²SCAN+rVV10 is typically 20 to 30% too narrow, by our tests."], "structure": {"cell": {"a": 8.993, "c": 8.989}, "sites": [["Sr", "4a", 0, 0, 0], ["Ac", "8d", 0.3693, 0.25, 0.125], ["S", "16e", 0.0747, 0.176, 0.3027]], "relaxed_in": "r²SCAN+rVV10", "starting_structure": "a guess, made by putting other elements into another crystal's structure, and relaxing or resizing it with learned potentials"}, "values": {"mean_charges_e": {"Sr": 1.52, "Ac": 2.05, "S": -1.41}, "mean_basin_volumes_Å3": {"Sr": 18.3, "Ac": 23.6, "S": 29.0}}, "ground_state": {"method": "r²SCAN+rVV10", "program": "our DFT code", "energy_above_hull_meV_per_atom": 0, "magnetic_order": "none"}, "run_times": {"this_property": ["Our DFT code, r²SCAN+rVV10 single point with Bader charges (14 atoms, 5×5×5 k-mesh): 27 s on 4 vCPUs (AMD EPYC)."]}}